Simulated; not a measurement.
{"material": "amorphous Al₇₀Si₂₀Sc₁₀ oxide", "family": "silicate, aluminate and oxynitride glasses", "design": {"Al": 70, "Mg": 0, "Sr": 0, "La": 0, "Y": 0, "Sc": 10, "Ta": 0, "Ti": 0, "nitrogen": 0}, "nominal_atomic_percent": {"Al": 26.92, "Si": 7.69, "Sc": 3.85, "O": 61.54}, "method": "One small cell of this glass, which a learned potential quenched from the melt. r²SCAN in the DFT code relaxed the atoms without spin, in a cell whose volume the potential had set, and HSE06 was run on the result. A gap lies between a cell's highest filled and lowest empty levels at Γ, so tail and defect states count. The formation energy is from the elements' crystals and O₂ and N₂ molecules, with no correction. The quench is many orders of magnitude faster than any real melt's, and the glass has no hydrogen or pores, so a deposited film may be denser or lighter. This composition may crystallise or unmix when it is really melted.", "check_against_measurements": "None of these values has been checked against measurements.", "atoms_in_the_cell": {"Al": 21, "O": 48, "Sc": 3, "Si": 6}, "shows_crystalline_order": false, "formation_energy_ev_per_atom": -3.129, "r2scan_gap_ev": 4.42, "hse06_gap_ev": 5.573, "relaxation": {"converged": true, "steps": 9, "energy_change_ev": -0.066, "largest_force_left_ev_per_angstrom": 0.026}, "structure_from_the_learned_potential": {"cubic_cell_side_angstrom": 9.822, "positions_angstrom": {"Al": [[7.461, 2.421, 5.676], [4.784, 0.034, 8.03], [7.675, 8.635, 8.96], [0.964, 5.463, 2.315], [2.691, 8.235, 6.748], [9.766, 2.52, 3.329], [2.248, 0.314, 1.708], [7.629, 5.548, 7.137], [6.151, 2.136, 0.014], [3.085, 7.976, 0.102], [0.037, 9.225, 3.674], [7.741, 4.857, 9.716], [1.81, 0.658, 8.596], [5.255, 6.763, 8.266], [0.976, 2.883, 0.678], [0.152, 0.607, 5.997], [0.437, 8.06, 1.134], [8.668, 1.855, 8.558], [5.291, 9.513, 2.083], [8.141, 0.708, 1.465], [7.873, 7.257, 2.104]], "O": [[4.887, 3.297, 0.275], [1.318, 8.929, 2.573], [6.158, 7.976, 1.892], [8.473, 9.213, 2.6], [8.232, 0.418, 9.511], [3.724, 6.537, 7.321], [1.144, 7.417, 7.348], [4.351, 6.723, 0.074], [7.378, 6.503, 3.824], [3.432, 5.005, 5.203], [8.572, 7.8, 0.442], [7.661, 3.059, 9.466], [4.303, 9.508, 6.302], [3.335, 1.568, 8.701], [7.171, 5.582, 1.411], [6.507, 5.583, 8.594], [3.742, 9.259, 1.228], [5.932, 8.43, 8.538], [4.6, 0.206, 3.596], [6.363, 1.003, 1.431], [2.621, 7.589, 5.069], [1.95, 1.995, 1.875], [5.928, 1.265, 8.377], [2.353, 3.847, 9.632], [6.258, 6.508, 6.299], [0.564, 2.001, 8.949], [0.316, 4.547, 0.909], [0.37, 1.083, 4.314], [8.906, 5.295, 8.452], [9.65, 6.831, 2.477], [8.212, 2.847, 4.132], [6.371, 8.704, 4.877], [9.652, 8.719, 5.348], [9.258, 2.029, 1.709], [8.448, 8.218, 7.499], [1.643, 6.964, 0.408], [1.351, 9.502, 0.213], [0.449, 4.241, 3.544], [1.672, 4.752, 7.141], [3.263, 8.867, 8.405], [4.858, 6.665, 3.901], [4.102, 3.92, 7.61], [6.09, 1.442, 5.433], [7.509, 4.092, 6.167], [8.988, 6.196, 5.984], [2.632, 5.944, 2.83], [8.687, 1.566, 6.773], [1.528, 0.184, 6.93]], "Sc": [[8.549, 4.885, 4.472], [1.022, 5.463, 8.86], [5.26, 6.168, 1.73]], "Si": [[3.201, 5.025, 6.808], [5.293, 0.121, 5.041], [3.245, 6.344, 4.285], [3.68, 3.163, 9.011], [6.213, 7.111, 4.803], [9.577, 7.584, 6.576]]}}, "structure_relaxed_by_dft": {"cubic_cell_side_angstrom": 9.822, "positions_angstrom": {"Al": [[7.439, 2.436, 5.688], [4.784, 0.027, 8.021], [7.675, 8.646, 8.961], [0.97, 5.45, 2.315], [2.728, 8.202, 6.733], [9.731, 2.541, 3.351], [2.257, 0.322, 1.698], [7.622, 5.558, 7.151], [6.129, 2.122, 0.011], [3.069, 7.986, 0.1], [0.033, 9.243, 3.663], [7.717, 4.85, 9.713], [1.799, 0.676, 8.586], [5.247, 6.758, 8.275], [1.008, 2.883, 0.682], [0.137, 0.619, 6.003], [0.445, 8.053, 1.11], [8.666, 1.853, 8.576], [5.281, 9.524, 2.099], [8.129, 0.725, 1.487], [7.877, 7.252, 2.101]], "O": [[4.874, 3.283, 0.255], [1.308, 8.941, 2.556], [6.156, 7.983, 1.904], [8.449, 9.214, 2.613], [8.232, 0.42, 9.536], [3.737, 6.517, 7.304], [1.169, 7.417, 7.332], [4.351, 6.728, 0.088], [7.398, 6.51, 3.825], [3.422, 4.981, 5.189], [8.566, 7.794, 0.442], [7.644, 3.049, 9.476], [4.309, 9.495, 6.295], [3.335, 1.558, 8.707], [7.146, 5.588, 1.4], [6.497, 5.572, 8.584], [3.75, 9.256, 1.228], [5.939, 8.42, 8.525], [4.572, 0.211, 3.604], [6.353, 1.011, 1.446], [2.647, 7.574, 5.051], [1.995, 1.999, 1.848], [5.937, 1.248, 8.379], [2.35, 3.852, 9.606], [6.266, 6.519, 6.289], [0.557, 2.002, 8.968], [0.322, 4.53, 0.922], [0.348, 1.098, 4.316], [8.9, 5.289, 8.473], [9.66, 6.827, 2.466], [8.189, 2.878, 4.153], [6.36, 8.706, 4.853], [9.662, 8.725, 5.336], [9.27, 2.019, 1.74], [8.492, 8.277, 7.511], [1.646, 6.944, 0.395], [1.389, 9.48, 0.195], [0.426, 4.25, 3.56], [1.677, 4.758, 7.139], [3.28, 8.843, 8.389], [4.871, 6.646, 3.891], [4.109, 3.906, 7.597], [6.082, 1.44, 5.442], [7.517, 4.102, 6.185], [8.981, 6.215, 6.013], [2.639, 5.93, 2.829], [8.672, 1.582, 6.783], [1.513, 0.21, 6.93]], "Sc": [[8.556, 4.895, 4.51], [1.033, 5.443, 8.855], [5.247, 6.192, 1.738]], "Si": [[3.205, 4.999, 6.793], [5.288, 0.121, 5.04], [3.262, 6.32, 4.275], [3.673, 3.157, 8.993], [6.225, 7.109, 4.795], [9.59, 7.605, 6.576]]}}, "run_times": ["a learned potential's quench at 7 K/ps in LAMMPS, 4 melts to a run, 4 runs (398 to 400 atoms): 3,684 to 3,747 s each on 4 vCPUs (AMD EPYC).", "a learned potential's quench of 6 small cells in LAMMPS (78 atoms): 180 s on 4 vCPUs (AMD EPYC).", "r²SCAN relaxation, 6 runs (78 atoms): 26 to 85 s each on 16 vCPUs (Intel Xeon).", "r²SCAN single point, 6 runs (78 atoms): 11 to 19 s each on 16 vCPUs (Intel Xeon).", "HSE06 single point, 6 runs (78 atoms): 15 to 27 s each on 16 vCPUs (AMD EPYC, Intel Xeon)."]}